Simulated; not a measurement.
{"formula": "Zr3Ti3Ga2Si", "space_group": "P-62m", "property": "a calculation that gave no result", "of": {"calculation": "magnetocrystalline anisotropy", "settings": {"functional": "r2SCAN", "self-consistent": false}}, "method": {"name": "magnetocrystalline anisotropy, for the crystal as relaxed in r²SCAN", "program": "dft"}, "caution": "The crystal's structure or ground state is in some doubt; see the notes after the results.", "structure": {"cell": {"a": 7.161, "c": 3.7}, "sites": [["Zr", "3f", 0.3989, 0, 0], ["Ti", "3g", 0.7514, 0, 0.5], ["Ga", "2d", "1/3", "2/3", 0.5], ["Si", "1a", 0, 0, 0]], "relaxed_in": "r²SCAN", "starting_structure": "a guess, made by putting other elements into another crystal's structure, and relaxing or resizing it with learned potentials"}, "ground_state": {"method": "r²SCAN", "program": "dft", "energy_above_hull_meV_per_atom": 0, "magnetic_order": "antiferromagnetic"}, "notes_on_the_results": {"notes": ["The anisotropy is not settled, since the spins' response to spin–orbit coupling could not be solved.", "The remaining notes are on the crystal's structure and ground state.", "Only some starts reach its moments, and DFT often gives such a metal moments that the real one lacks, so this one's may not be real."]}, "run_times": {"this_calculation": ["r²SCAN single point with force-theorem magnetic anisotropy, stopped by an error (18 atoms, 135 k-points, spin-polarised): 2.1 min on 16 vCPUs (AMD EPYC)."]}}